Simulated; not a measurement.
{"reaction": "Ru(PhEt) + SiH2Cl2 → Ru(SiH2Cl)(PhEt)Cl", "what": "Oxidative addition in the gas: the metal inserts into the Si–Cl bond of SiH2Cl2.", "abbreviations": {"PhEt": "ethylbenzene, C8H10"}, "about": "One reaction of two uncharged molecules in the gas. The first is a precursor for atomic layer or chemical vapour deposition, a fragment of one or the product of its earlier exchanges, and the other a co-reactant, etchant, by-product or radical that it may meet. Such reactions run where doses overlap, and are only analogues of those on a surface. The reaction was listed by rule, so the same pair may react faster in another way, and its molecules may never have been made. Each is taken as a monomer, though some, such as BH3 and many of Al's, dimerise. Formulas show which atoms are joined, and no multiple bonds.", "method": {"program": "PySCF 2.15.1, in Gaussian basis sets with density fitting. Elements beyond Kr have scalar-relativistic core potentials, and lighter ones no relativity.", "search": "The learned potential OrbMol-v2 searched each molecule's shapes, conformers and spins. It sought the path from random guesses with the bonds half made, and by drawing the free molecules together, and followed each saddle down on both sides. Isomers of one complex are taken to interconvert freely.", "structures": "The lowest few forms of each molecule and the lowest path's saddles were relaxed in ωB97X-D3(BJ), in def2-TZVP with def2-SVP on C and H. So were that path's intermediates, and the reactants' complex and the deepest one where the potential binds them by over 34 kJ/mol, in one whole spin. That functional also gave the harmonic vibrations (by finite differences), the dipoles, the Mayer bond orders and the Hirshfeld charges, whose free atoms are spherical, spin-restricted Hartree–Fock ones. A structure that is marked as repeated is ωB97X-V's instead, as are its vibrations.", "energies": "Single points on those structures in def2-TZVPD, with no counterpoise correction. ωB97M-V is the main method, and each molecule has the spin that is lowest in it. Open shells are unrestricted, and so is a singlet saddle, pair's complex or molecule with a partly filled d shell, where ωB97X-D3(BJ) finds that lower. Those states were tested for stability only in that functional, from which the others start. The d⁰ molecules of Cr, Ru and Os were tested too, unless a doubt says otherwise, but are taken as open shells only where all four functionals prefer that by 8 kJ/mol or more, since exact exchange favours it. Other singlet molecules are restricted and untested. r²SCAN has no exact exchange, and usually puts barriers too low. Spin–orbit coupling is left out, but for the levels of free O, OH and halogen atoms, which are from separate first-order PBE0 runs in our DFT code.", "thermal_terms": "Ideal gases at 1 bar, of rigid rotors with unscaled harmonic vibrations, each in one conformer. The entropy of modes under about 100 cm⁻¹ is damped by Grimme's formula. All the methods share these terms.", "rates": "Transition-state theory from the free reactants over each saddle, with Eckart's tunnelling. That is in series with their meeting, as hard spheres 5 Å across, and with the products' parting, by detailed balance with such a meeting (or for a single product, with its falling apart at kT/h). They're forward rates, in the limit of high pressure, with any complex in a steady state. An error of 10 kJ/mol changes one eightfold at 300 °C. The shared entropies' error can be tenfold too, and isn't in the spread."}, "known_errors": ["Against measurements on small molecules, ωB97M-V missed three of our five marks. Its reaction enthalpies are off by 7 kJ/mol on average (8%) in 27 cases with no transition metal, which passed, and by 20 (24%) in 14 with one, which missed. Its 16 rates of abstraction are off threefold on average, which passed. Its 12 other rates are off twentyfold, and their changes between like cases by 106%, which missed. The worst are its only two of transition metals: Ti(NMe2)4 with NH3 is ten million times too slow, for no known reason, and Fe(CO)4 with H2, which changes spin, 20,000 times too fast. Its 20 activation energies are off by 7 kJ/mol (42%), which missed. In that order CCSD(T), which lacks that Ti case, is off by 6%, 16%, elevenfold, eightfold and 21%. Four more cases have no calculated rate. Nearly all the rates are of silanes and germanes, and none is of Mo, W, Ru, Rh or Ir, nor of an exchange between centres, a silylation, an addition to an oxo or a transfer of O.", "In 47 random cases with a rate, most of them small, a separate search from other random starts gave one over ten times higher in 1 (2%), by 300,000 times, and over ten times lower in 2.", "DFT refines only the potential's lowest saddle for a stage, unless that fails. "], "molecules": {"Ru(PhEt)": {"repeated": "So it was repeated in ωB97X-V, which gave any structure and vibrations here. ", "spin": "triplet", "other_spins_over_it_kJ_mol": {"singlet, as one determinant that mixes spins (⟨S²⟩ is 1.01 in ωB97M-V), so the pure spin's gap can be twice this": {"ωB97M-V": 33.5, "PW6B95-D3(BJ)": 30.1, "PBE0-D3(BJ)": 32.8, "r²SCAN-D4": 36.8}}, "charges_e": ["Ru +0.20"], "dipole_D": 0.59, "symmetry_number": 1}, "SiH2Cl2": {"spin": "singlet", "reacting_bonds": ["Si–Cl 2.04 Å, order 1.18"], "charges_e": ["Si +0.35"], "dipole_D": 1.23, "symmetry_number": 2}, "Ru(SiH2Cl)(PhEt)Cl": {"spin": "singlet", "reacting_bonds": ["Ru–Si 2.27 Å, order 0.90", "Ru–Cl 2.35 Å, order 0.79"], "charges_e": ["Ru +0.25"], "dipole_D": 5.83, "symmetry_number": 1}}, "the_parted_bond_in_the_product": "Si–Cl 3.05 Å, order 0.05", "reaction_enthalpy_at_298_K_kJ_mol": {"ωB97M-V": -203.3, "PW6B95-D3(BJ)": -210.7, "PBE0-D3(BJ)": -209.3, "r²SCAN-D4": -230.0, "range": "26.7 kJ/mol, 13% of their mean size", "signs": "agree"}, "of_which_zero_point_kJ_mol": 8.4, "reaction_entropy_at_298_K_J_mol_K": -192.3, "ωB97M-V_reaction_free_energy_at_1_bar_kJ_mol": {"100 °C": -131.0, "200 °C": -111.1, "300 °C": -91.4, "400 °C": -71.8}, "paths": [{"whole_spin": "singlet", "tries": 88, "path": "The lowest found. A lower one may exist.", "stages": [{"no_barrier": "On the potential the free reactants can fall together into the product with no barrier. ωB97X-D3(BJ) single points at 26 places on that approach, from +79 to -237 kJ/mol over those molecules in their lowest spins, show none over 4 kJ/mol, though one between two of them wouldn't show, and that functional and basis tend to bind more than ωB97M-V does."}]}, {"whole_spin": "triplet", "tries": 88, "path": "The lowest found. A lower one may exist.", "stages": [{"no_barrier": "On the potential the free reactants can fall together into the product with no barrier. ωB97X-D3(BJ) single points at 24 places on that approach, from -19 to -169 kJ/mol over those molecules in their lowest spins, show none over 4 kJ/mol, though one between two of them wouldn't show, and that functional and basis tend to bind more than ωB97M-V does."}]}], "rates": {"whole_spin": "singlet", "no_saddle": "The methods enter only by the reaction's free energy, so their agreement says nothing of the rate's error.", "°C": [100, 200, 300, 400], "log10_rate_constant_cm3_per_molecule_and_s": {"hard spheres": [-9.6, -9.5, -9.5, -9.4]}, "ωB97M-V_log10_chance_per_collision": [0.0, 0.0, 0.0, 0.0], "ωB97M-V_limited_at_300_°C_by": "the reactants' meeting, so this is only a ceiling, and the need to line up can make the real rate far lower"}, "doubts": ["A single product has to lose its energy in collisions, so at a reactor's low pressure the rate can be far lower, or the product may fall apart in another way.", "Some of these results are doubtful; see the notes after them."], "notes_on_the_results": {"doubts": ["The rate is the singlet path's, which the reactants in their lowest spins can reach only by a change of spin. That crossing wasn't calculated, and can make it far slower.", "In the product an atom bridges the metal and a Si (Si–Cl 2.15 Å, order 0.83), which its formula doesn't show."]}, "run_times": ["search over shapes, conformers and spins, with the learned potential OrbMol-v2, 3 runs (5 to 24 atoms): 13 to 230 s each on 4 vCPUs (AMD EPYC, Intel Xeon).", "ωB97X-D3(BJ) relaxations and vibrations, and single points in four functionals, in PySCF, 3 runs (19 to 24 atoms): 3,535 to 8,271 s each on 16 vCPUs (AMD EPYC, Intel Xeon).", "ωB97X-D3(BJ) relaxations and vibrations, and single points in four functionals, in PySCF (5 atoms): 66 s on 4 vCPUs (AMD EPYC).", "search for a reaction's path, with the learned potential OrbMol-v2, 2 runs (24 atoms): 576 to 680 s each on 16 vCPUs (AMD EPYC, Intel Xeon).", "ωB97X-D3(BJ) single points along a path, in PySCF, 2 runs (24 atoms): 1,647 to 4,361 s each on 16 vCPUs (AMD EPYC).", "ωB97X-V relaxations and vibrations, and single points in four functionals, in PySCF (19 atoms): 1,352 s on 32 vCPUs (AMD EPYC)."]}